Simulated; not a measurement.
{"formula": "Ba5Ir2O9", "space_group": "P321", "property": "phonon spectrum", "method": {"name": "harmonic phonons by finite displacements in r²SCAN", "program": "The DFT code for the forces and phonopy 4.13 for the interpolation, with our own scripts for the force constants and sums", "known_error": "In our tests of r²SCAN on insulators without moments, the highest optical frequency at Γ, without any longitudinal shift, was typically 1.3% from the measured one (91 crystals) and the entropy at 298 K 1.2% (62), with nine in ten within about 6 and 4%, but one soft polar mode was 30% too low."}, "notes": ["The force constants are from frozen waves at 4 distinct wavevectors, on a superlattice that is at least 17 Å across.", "The LO–TO splitting is from Born charges and ε∞ found by perturbation theory with r²SCAN.", "The optical frequencies at Γ are without the shift of the longitudinal modes.", "The sums over the modes are given whether or not the crystal survives to each temperature, and leave out anharmonicity and thermal expansion.", "An instability between the calculated wavevectors could be missed, as could a weak one to a uniform strain.", "The Debye temperature is that of a Debye spectrum with the same mean frequency, and can lie far from the usual one, which rests on the sound waves.", "The dispersion's lines are in the reciprocal axes of the conventional cell, and run from Γ up to the wave that doubles the primitive cell. A point with * is interpolated, which is least sure for the lowest branches, and can make a real mode imaginary. At ζ = 0 the longitudinal modes have their shift for that direction. Only the lowest and the highest modes are listed, and … stands for the rest.", "The values leave out spin–orbit coupling."], "caution": "The crystal's structure or ground state is in some doubt; see the notes after the results.", "values": {"has_imaginary_modes": false, "highest_frequency_cm-1": 634, "optical_frequencies_at_gamma_cm-1": [46, 51, 51, 58, 60, 60, 66, 66, 71, 71, 71, 71, 73, 73, 75, 75, 79, 79, 82, 84, 84, 86, 86, 88, 90, 99, 100, 100, 101, 104, 104, 105, 105, 110, 110, 114, 114, 116, 117, 117, 121, 121, 124, 124, 128, 128, 132, 132, 135, 135, 138, 138, 143, 150, 159, 172, 181, 182, 184, 195, 230, 233, 234, 236, 236, 236, 249, 249, 256, 258, 266, 266, 284, 284, 287, 287, 296, 296, 310, 310, 311, 311, 315, 315, 321, 328, 328, 329, 329, 334, 335, 335, 339, 342, 342, 346, 346, 347, 356, 360, 362, 362, 403, 406, 406, 413, 413, 419, 429, 431, 435, 435, 441, 449, 449, 449, 478, 478, 484, 484, 486, 489, 495, 497, 497, 500, 513, 513, 514, 535, 535, 539, 539, 540, 561, 561, 600, 604, 628, 628, 629], "highest_longitudinal_frequency_at_gamma_cm-1": 633, "frequencies_at_zone_boundary_cm-1": {"A": [32, 32, 37, 37, 52, 52, 60, 60, 64, 69, 69, 73, 73, 75, 75, 76, 76, 80, 80, 81, 82, 82, 83, 87, 87, 87, 91, 96, 105, 105, 109, 109, 113, 113, 113, 116, 116, 118, 118, 118, 119, 119, 123, 123, 124, 124, 129, 130, 130, 132, 132, 134, 136, 136, 137, 139, 139, 147, 152, 157, 158, 182, 188, 228, 228, 233, 241, 241, 246, 246, 246, 248, 248, 252, 259, 289, 289, 297, 297, 299, 299, 308, 308, 310, 310, 320, 320, 325, 325, 329, 329, 337, 339, 339, 344, 345, 345, 348, 348, 350, 350, 352, 357, 360, 364, 379, 406, 408, 408, 412, 412, 413, 437, 437, 437, 449, 458, 458, 465, 465, 474, 486, 488, 488, 491, 497, 497, 502, 507, 517, 517, 534, 534, 547, 547, 552, 552, 556, 562, 599, 609, 627, 627, 628], "M": [32, 35, 40, 40, 49, 51, 54, 55, 60, 61, 63, 65, 68, 69, 70, 72, 74, 74, 79, 79, 80, 83, 84, 85, 87, 88, 91, 93, 94, 97, 98, 99, 100, 102, 107, 108, 110, 112, 114, 115, 118, 118, 119, 121, 126, 126, 126, 129, 131, 132, 132, 133, 136, 138, 143, 158, 159, 170, 175, 179, 183, 184, 187, 230, 232, 233, 238, 241, 242, 246, 249, 255, 256, 266, 274, 283, 287, 289, 291, 296, 301, 306, 308, 311, 311, 315, 316, 322, 323, 323, 326, 331, 336, 337, 340, 340, 342, 345, 346, 348, 351, 352, 357, 358, 359, 404, 405, 406, 411, 417, 425, 428, 434, 436, 438, 445, 448, 459, 461, 467, 471, 480, 487, 489, 492, 495, 497, 501, 507, 508, 516, 520, 527, 533, 541, 552, 556, 564, 577, 601, 602, 628, 630, 634], "L": [40, 41, 46, 49, 49, 51, 51, 58, 61, 63, 69, 70, 72, 73, 75, 77, 77, 81, 82, 85, 87, 89, 89, 91, 91, 92, 92, 96, 96, 98, 101, 102, 107, 107, 109, 109, 117, 119, 119, 120, 120, 123, 123, 124, 124, 127, 127, 127, 131, 133, 133, 137, 137, 138, 139, 139, 142, 150, 153, 154, 172, 177, 185, 226, 228, 236, 242, 243, 243, 244, 246, 249, 250, 251, 255, 289, 289, 300, 300, 301, 304, 306, 308, 311, 313, 314, 318, 319, 322, 326, 332, 334, 337, 342, 345, 345, 346, 346, 348, 350, 355, 358, 358, 359, 365, 381, 407, 409, 409, 412, 413, 413, 436, 436, 445, 448, 455, 456, 459, 464, 468, 474, 482, 488, 495, 497, 501, 504, 505, 515, 521, 530, 530, 535, 547, 551, 555, 562, 563, 601, 603, 627, 628, 630]}, "dispersion_cm-1": {"(ζ, 0, 0)": {"ζ = 0": [0, 0, 0, 46, 51, 51, 58, 60, 60, 66, 68, 71, 71, 71, 73, 73, 73, 75, 75, 79, "…", 600, 604, 628, 629, 633], "ζ = 1/4*": [18, 20, 37, 44, 51, 51, 54, 56, 58, 61, 63, 68, 69, 71, 71, "…", 601, 603, 628, 629, 634], "ζ = 1/2": [32, 35, 40, 40, 49, 51, 54, 55, 60, 61, 63, 65, 68, 69, 70, "…", 601, 602, 628, 630, 634]}, "(ζ, ζ, 0)": {"ζ = 0": [0, 0, 0, 46, 51, 51, 58, 60, 60, 66, 68, 71, 71, 71, 73, 73, 73, 75, 75, 79, "…", 600, 604, 628, 629, 633], "ζ = 1/3*": [34, 40, 40, 44, 46, 46, 52, 52, 59, 60, 60, 62, 71, 71, 72, 75, 77, 77, 80, 80, 82, 83, "…", 560, 560, 577, 602, 602, 628, 632, 632], "ζ = 1/2": [32, 35, 40, 40, 49, 51, 54, 55, 60, 61, 63, 65, 68, 69, 70, "…", 601, 602, 628, 630, 634]}, "(0, 0, ζ)": {"ζ = 0": [0, 0, 0, 47, 51, 51, 58, 60, 60, 66, 66, 71, 71, 71, 71, 73, 73, 75, 75, 79, 79, 84, 84, 86, 86, 87, "…", 567, 600, 609, 628, 628, 629], "ζ = 1/4*": [17, 17, 46, 47, 49, 54, 56, 62, 63, 67, 68, 70, 70, 73, 73, 74, "…", 600, 609, 627, 627, 628], "ζ = 1/2": [32, 32, 37, 37, 52, 52, 60, 60, 64, 69, 69, 73, 73, 75, 75, 76, 76, 80, 80, 81, 82, 82, 83, 87, 87, 87, "…", 562, 599, 609, 627, 627, 628]}}, "density_of_states": {"bin_width_cm-1": 40, "percent_of_modes": [1, 12, 16, 11, 4, 3, 5, 8, 12, 1, 6, 5, 6, 5, 1, 3]}, "mean_frequency_cm-1": 268, "mean_frequency_by_element_cm-1": {"Ba": 102, "Ir": 191, "O": 378}, "debye_temperature_of_the_mean_frequency_K": 514, "widest_gap_cm-1": 22, "branch_groups": [{"branches": 63, "range_cm-1": [0, 211], "kinetic_energy_percent": {"Ba": 69, "Ir": 19, "O": 11}}, {"branches": 12, "range_cm-1": [226, 274], "kinetic_energy_percent": {"O": 77, "Ir": 18}}, {"branches": 30, "range_cm-1": [282, 365], "kinetic_energy_percent": {"O": 94}}, {"branches": 34, "range_cm-1": [379, 577], "kinetic_energy_percent": {"O": 93}}, {"branches": 2, "range_cm-1": [599, 609], "kinetic_energy_percent": {"O": 97}}, {"branches": 3, "range_cm-1": [627, 634], "kinetic_energy_percent": {"O": 96}}], "zero_point_energy_meV_per_atom": 49.8, "vibrational_free_energy_meV_per_atom": {"50 K": 49, "100 K": 46, "200 K": 31, "298 K": 8, "600 K": -104, "1000 K": -310}, "vibrational_entropy_J_per_K_mol_atoms": {"50 K": 3.3, "100 K": 9.1, "200 K": 19.2, "298 K": 27.0, "600 K": 42.9, "1000 K": 55.3}, "isochoric_heat_capacity_J_per_K_mol_atoms": {"50 K": 5.8, "100 K": 11.2, "200 K": 17.9, "298 K": 21.0, "600 K": 23.8, "1000 K": 24.5}, "isochoric_specific_heat_at_298_K_J_per_g_K": 0.277, "mean_on_site_force_constant_N_per_m": {"Ba": 102, "Ir": 623, "O": 150}, "rms_displacement_along_one_axis_at_298_K_Å": {"Ba": 0.095, "Ir": 0.065, "O": 0.094}, "rms_displacement_along_one_axis_at_0_K_Å": {"Ba": 0.038, "Ir": 0.027, "O": 0.059}, "rms_displacement_by_axis_at_298_K_Å": {"Ba": {"c": 0.091, "perpendicular to c": 0.097}, "Ir": {"c": 0.06, "perpendicular to c": 0.068}, "O": {"c": 0.091, "perpendicular to c": 0.096}}}, "structure": {"cell": {"a": 10.173, "c": 8.882}, "sites": [["Ba", "1a", 0, 0, 0], ["Ba", "2d", "1/3", "2/3", 0.2463], ["Ba", "3e", 0.6342, 0, 0], ["Ba", "3f", 0.6717, 0, 0.5], ["Ba", "6g", 0.0335, 0.3371, 0.7351], ["Ir", "2c", 0, 0, 0.3598], ["Ir", "2d", "1/3", "2/3", 0.6052], ["Ir", "2d", "1/3", "2/3", 0.8854], ["O", "3f", 0.1596, 0, 0.5], ["O", "6g", 0.0076, 0.8402, 0.2272], ["O", "6g", 0.1604, 0.6503, 0.7455], ["O", "6g", 0.1802, 0.4966, 0.0182], ["O", "6g", 0.1816, 0.5028, 0.4724]], "relaxed_in": "r²SCAN", "starting_structure": "a guess, made by putting other elements into another crystal's structure, and relaxing or resizing it with learned potentials"}, "ground_state": {"method": "r²SCAN", "program": "dft", "energy_above_hull_meV_per_atom": 0, "magnetic_order": "none"}, "notes_on_the_results": {"notes": ["The zone's boundary is listed only where a wave doubles the cell. The softest mode there has 64% of its kinetic energy on Ba, 25% on Ir and 11% on O, and moves the atoms mostly perpendicular to c. Ba moves furthest.", "The remaining notes are on the crystal's structure and ground state.", "The ground state's band edges weren't searched for again with spin–orbit coupling, so its gap with that may be too wide.", "In r²SCAN, a gap as narrow as this crystal's is often half the real one, or less."]}, "run_times": {"this_property": ["r²SCAN single point, 224 runs: from 47 s (48 atoms, 96 k-points) to 7.0 min (96 atoms, 48 k-points) on 16 vCPUs, summing to 12 h.", "r²SCAN DFPT permittivity and Born charges with their ground state (48 atoms, 80 k-points, further k-points of its own for the field's response): 2.2 min on 16 vCPUs (AMD EPYC).", "phonopy, phonon spectrum and thermal properties from given force constants (48 atoms): 16 s on 4 vCPUs (AMD EPYC).", "phonopy, phonon density of states from given force constants (48 atoms): 7 s on 4 vCPUs (AMD EPYC).", "phonopy, phonon dispersion from given force constants (48 atoms): 3 s on 4 vCPUs (AMD EPYC).", "Together these used 188 vCPU-hours."]}}